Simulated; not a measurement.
{"series": "Adsorption of H on β-Si₃N₄(0001)", "what_changes": "how the surface is ended", "about": "These values are gathered from the members' own records, and the series may have further members that aren't given here. A pair of members is compared in the methods that have both. The methods disagree on it if two put it in opposite orders, each by more than any stated margin, and it's otherwise too close to tell if one is within that margin. Signs are counted likewise. A percentage is null where the mean size is within the margin. Agreement between methods doesn't show that they're right.", "quantities": [{"quantity": "adsorption energy, in eV", "methods_and_checks": ["Plane-wave PAW DFT, with one adsorbate in a periodic slab's cell. A learned potential proposed the poses, r²SCAN+rVV10 relaxed the best, and the other functionals took its lowest structure, which they relaxed again on metals and left as it was elsewhere, so another form may be lower in them. Each value is for the lowest structure found in which the adsorbate stays whole, counted from the clean slab and the free adsorbate, and is negative for binding. A member that reacted in every start, or in effect in its lowest structure, is missing. Reactions weren't searched for and no barrier was calculated, so a member with no remark on a lower product may be only metastable too. Members can also differ in their cell, as each one's coverage shows, and unlike surfaces in their slab's thickness and in how fully they're ended."], "members": [{"member": "bare β-Si₃N₄(0001)", "note": "0.7 per nm²; H bonded to the surface's N at 1.01 Å; counted from a metastable form of the clean slab; its class is unchecked against measurements", "r²SCAN+rVV10": -3.4, "rev-vdW-DF2": -3.33, "RPBE-D3": -3.15, "HSE06-D3": -3.34, "ωB97M-V": -3.23}, {"member": "β-Si₃N₄(0001) with 6.0 Cl and 6.0 NH per nm²", "note": "0.7 per nm²; no bond to the surface; its class is unchecked against measurements", "r²SCAN+rVV10": -0.08, "rev-vdW-DF2": -0.07, "RPBE-D3": -0.04, "HSE06-D3": 0.01, "ωB97M-V": 0.1}, {"member": "β-Si₃N₄(0001) with 6.0 F and 6.0 NH per nm²", "note": "0.7 per nm²; no bond to the surface; its class is unchecked against measurements", "r²SCAN+rVV10": -0.1, "rev-vdW-DF2": -0.09, "RPBE-D3": -0.07, "HSE06-D3": -0.04, "ωB97M-V": 0.04}, {"member": "β-Si₃N₄(0001) with 6.0 Si–H and 6.0 NH per nm²", "note": "0.7 per nm²; no bond to the surface; its class is unchecked against measurements", "r²SCAN+rVV10": -0.13, "rev-vdW-DF2": -0.15, "RPBE-D3": -0.09, "HSE06-D3": -0.05, "ωB97M-V": 0.03}, {"member": "β-Si₃N₄(0001) with 6.0 NH₂ and 6.0 NH per nm²", "note": "0.7 per nm²; H bonded to the surface's N at 1.03 Å; on a denser k-mesh than usual; this state may have a partly filled band, so its energy may depend more than usual on the coverage; its class is unchecked against measurements; its own record has a doubt", "r²SCAN+rVV10": -0.26, "rev-vdW-DF2": -0.49, "RPBE-D3": -0.2}, {"member": "β-Si₃N₄(0001) with 6.0 OH and 6.0 NH per nm²", "note": "0.7 per nm²; no bond to the surface; counted from a metastable form of the clean slab; its class is unchecked against measurements", "r²SCAN+rVV10": -0.12, "rev-vdW-DF2": -0.1, "RPBE-D3": -0.08, "HSE06-D3": -0.04, "ωB97M-V": 0.04}], "agreement": {"margin": 0.05, "all methods": {"on_each_member's_sign": {"agree": 2, "disagree": 1, "too_close_to_tell": 3}, "on_each_pair's_order": {"agree": 9, "disagree": 0, "too_close_to_tell": 6}}, "rev-vdW-DF2 against r²SCAN+rVV10": {"on_each_member's_sign": {"agree": 6, "disagree": 0}, "on_each_pair's_order": {"agree": 9, "disagree": 0, "too_close_to_tell": 6}, "mean_difference": -0.0233, "mean_absolute_difference_as_percent_of_the_mean_size": 8.8, "mean_absolute_difference_in_changes_between_members_as_percent_of_their_mean_size": 9.5}, "RPBE-D3 against r²SCAN+rVV10": {"on_each_member's_sign": {"agree": 5, "disagree": 0, "too_close_to_tell": 1}, "on_each_pair's_order": {"agree": 9, "disagree": 0, "too_close_to_tell": 6}, "mean_difference": 0.0767, "mean_absolute_difference_as_percent_of_the_mean_size": 11.2, "mean_absolute_difference_in_changes_between_members_as_percent_of_their_mean_size": 6.8}, "HSE06-D3 against r²SCAN+rVV10": {"on_each_member's_sign": {"agree": 1, "disagree": 0, "too_close_to_tell": 4}, "on_each_pair's_order": {"agree": 4, "disagree": 0, "too_close_to_tell": 6}, "mean_difference": 0.074, "mean_absolute_difference_as_percent_of_the_mean_size": 9.7, "mean_absolute_difference_in_changes_between_members_as_percent_of_their_mean_size": 1.2}, "ωB97M-V against r²SCAN+rVV10": {"on_each_member's_sign": {"agree": 1, "disagree": 1, "too_close_to_tell": 3}, "on_each_pair's_order": {"agree": 4, "disagree": 0, "too_close_to_tell": 6}, "mean_difference": 0.162, "mean_absolute_difference_as_percent_of_the_mean_size": 21.1, "mean_absolute_difference_in_changes_between_members_as_percent_of_their_mean_size": 1.3}}}]}